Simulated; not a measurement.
{"series": "Diffusion of N as an interstitial along grain boundaries of CuAl2 (θ phase)", "what_changes": "the boundary", "about": "These values are gathered from the members' own records, and the series may have further members that aren't given here. A pair of members is compared in the methods that have both. The methods disagree on it if two put it in opposite orders, each by more than any stated margin, and it's otherwise too close to tell if one is within that margin. Signs are counted likewise. A percentage is null where the mean size is within the margin. Agreement between methods doesn't show that they're right.", "quantities": [{"quantity": "migration barrier in the easiest direction, in eV", "methods_and_checks": ["r²SCAN forms and saddles in the DFT code, from a learned potential's search, with the other methods as single points on those structures, scaled to their own lattices. They're at 0 K, with one defect in a small periodic cell. Each migration barrier counts from the lowest state in its own cell, so a boundary that binds the mover can have a higher one than the crystal and still carry more. A migration barrier leaves out the cost of forming the defect. Antisites weren't sought beside a guest, while one of the host's own defects stands for any small group that was found with that atom less or more. Too few measurements could be compared to pass or fail our migration barriers in conducting compounds. The mean error of r²SCAN was 1.56 eV for 3 loosely measured activation energies of guests in films of TiN (205% of their size, with all of ours too high). Such measurements disagree widely, and a film may have open gaps between its grains."], "members": [{"member": "(101)[010] symmetric tilt boundary", "r²SCAN": 2.65, "PBEsol": 2.44, "RPBE": 2.34}, {"member": "(112)[1-10] symmetric tilt boundary", "note": "For N as an interstitial, at the boundary: its lowest form also has Al and Cu of the clean cell over 0.7 Å from any site, as when the guest pushes an atom aside or takes its place. Its routes don't pass that form, so its barriers assume equilibrium between the forms, and leaving it may take more.", "r²SCAN": 1.93, "PBEsol": 1.72, "RPBE": 1.73}, {"member": "Σ5 (310)[001] symmetric tilt boundary", "r²SCAN": 1.33, "PBEsol": 1.14, "RPBE": 1.13}, {"member": "(211) twin boundary", "r²SCAN": 1.68, "PBEsol": 1.55, "RPBE": 1.45}], "agreement": {"margin": 0.05, "all methods": {"on_each_member's_sign": {"agree": 4, "disagree": 0}, "on_each_pair's_order": {"agree": 6, "disagree": 0}}, "PBEsol against r²SCAN": {"on_each_member's_sign": {"agree": 4, "disagree": 0}, "on_each_pair's_order": {"agree": 6, "disagree": 0}, "mean_difference": -0.185, "mean_absolute_difference_as_percent_of_the_mean_size": 9.7, "mean_absolute_difference_in_changes_between_members_as_percent_of_their_mean_size": 6.2}, "RPBE against r²SCAN": {"on_each_member's_sign": {"agree": 4, "disagree": 0}, "on_each_pair's_order": {"agree": 6, "disagree": 0}, "mean_difference": -0.235, "mean_absolute_difference_as_percent_of_the_mean_size": 12.4, "mean_absolute_difference_in_changes_between_members_as_percent_of_their_mean_size": 8.6}}}, {"quantity": "segregation energy of the lowest state, in eV (negative where it's bound)", "methods_and_checks": ["r²SCAN forms and saddles in the DFT code, from a learned potential's search, with the other methods as single points on those structures, scaled to their own lattices. They're at 0 K, with one defect in a small periodic cell. Each migration barrier counts from the lowest state in its own cell, so a boundary that binds the mover can have a higher one than the crystal and still carry more. A migration barrier leaves out the cost of forming the defect. Antisites weren't sought beside a guest, while one of the host's own defects stands for any small group that was found with that atom less or more. Too few measurements could be compared to pass or fail our migration barriers in conducting compounds. The mean error of r²SCAN was 1.56 eV for 3 loosely measured activation energies of guests in films of TiN (205% of their size, with all of ours too high). Such measurements disagree widely, and a film may have open gaps between its grains."], "members": [{"member": "(101)[010] symmetric tilt boundary", "r²SCAN": -0.51, "PBEsol": -0.52, "RPBE": -0.46}, {"member": "(112)[1-10] symmetric tilt boundary", "note": "For N as an interstitial, at the boundary: its lowest form also has Al and Cu of the clean cell over 0.7 Å from any site, as when the guest pushes an atom aside or takes its place. Its routes don't pass that form, so its barriers assume equilibrium between the forms, and leaving it may take more.", "r²SCAN": -0.07, "PBEsol": -0.13, "RPBE": -0.12}, {"member": "Σ5 (310)[001] symmetric tilt boundary", "r²SCAN": -0.16, "PBEsol": -0.15, "RPBE": -0.14}, {"member": "(211) twin boundary", "r²SCAN": -0.22, "PBEsol": -0.24, "RPBE": -0.24}], "agreement": {"margin": 0.05, "all methods": {"on_each_member's_sign": {"agree": 4, "disagree": 0}, "on_each_pair's_order": {"agree": 5, "disagree": 0, "too_close_to_tell": 1}}, "PBEsol against r²SCAN": {"on_each_member's_sign": {"agree": 4, "disagree": 0}, "on_each_pair's_order": {"agree": 5, "disagree": 0, "too_close_to_tell": 1}, "mean_difference": -0.02, "mean_absolute_difference_as_percent_of_the_mean_size": 10.4, "mean_absolute_difference_in_changes_between_members_as_percent_of_their_mean_size": 15.9}, "RPBE against r²SCAN": {"on_each_member's_sign": {"agree": 4, "disagree": 0}, "on_each_pair's_order": {"agree": 5, "disagree": 0, "too_close_to_tell": 1}, "mean_difference": 0.0, "mean_absolute_difference_as_percent_of_the_mean_size": 14.6, "mean_absolute_difference_in_changes_between_members_as_percent_of_their_mean_size": 24.6}}}, {"quantity": "migration barrier in the easiest direction less the perfect crystal's, in eV", "methods_and_checks": ["r²SCAN forms and saddles in the DFT code, from a learned potential's search, with the other methods as single points on those structures, scaled to their own lattices. They're at 0 K, with one defect in a small periodic cell. Each migration barrier counts from the lowest state in its own cell, so a boundary that binds the mover can have a higher one than the crystal and still carry more. A migration barrier leaves out the cost of forming the defect. Antisites weren't sought beside a guest, while one of the host's own defects stands for any small group that was found with that atom less or more. Too few measurements could be compared to pass or fail our migration barriers in conducting compounds. The mean error of r²SCAN was 1.56 eV for 3 loosely measured activation energies of guests in films of TiN (205% of their size, with all of ours too high). Such measurements disagree widely, and a film may have open gaps between its grains."], "members": [{"member": "(101)[010] symmetric tilt boundary", "r²SCAN": 0.87, "PBEsol": 0.88, "RPBE": 0.84}, {"member": "(112)[1-10] symmetric tilt boundary", "note": "For N as an interstitial, at the boundary: its lowest form also has Al and Cu of the clean cell over 0.7 Å from any site, as when the guest pushes an atom aside or takes its place. Its routes don't pass that form, so its barriers assume equilibrium between the forms, and leaving it may take more.", "r²SCAN": 0.16, "PBEsol": 0.17, "RPBE": 0.23}, {"member": "Σ5 (310)[001] symmetric tilt boundary", "r²SCAN": -0.44, "PBEsol": -0.41, "RPBE": -0.37}, {"member": "(211) twin boundary", "r²SCAN": -0.09, "PBEsol": -0.01, "RPBE": -0.04}], "agreement": {"margin": 0.05, "all methods": {"on_each_member's_sign": {"agree": 3, "disagree": 0, "too_close_to_tell": 1}, "on_each_pair's_order": {"agree": 6, "disagree": 0}}, "PBEsol against r²SCAN": {"on_each_member's_sign": {"agree": 3, "disagree": 0, "too_close_to_tell": 1}, "on_each_pair's_order": {"agree": 6, "disagree": 0}, "mean_difference": 0.0325, "mean_absolute_difference_as_percent_of_the_mean_size": 8.3, "mean_absolute_difference_in_changes_between_members_as_percent_of_their_mean_size": 5.5}, "RPBE against r²SCAN": {"on_each_member's_sign": {"agree": 3, "disagree": 0, "too_close_to_tell": 1}, "on_each_pair's_order": {"agree": 6, "disagree": 0}, "mean_difference": 0.04, "mean_absolute_difference_as_percent_of_the_mean_size": 14.1, "mean_absolute_difference_in_changes_between_members_as_percent_of_their_mean_size": 7.7}}}, {"quantity": "activation energy of that mover's dilute flux in the easiest direction less the perfect crystal's, in eV (with the segregation energy counted)", "methods_and_checks": ["r²SCAN forms and saddles in the DFT code, from a learned potential's search, with the other methods as single points on those structures, scaled to their own lattices. They're at 0 K, with one defect in a small periodic cell. Each migration barrier counts from the lowest state in its own cell, so a boundary that binds the mover can have a higher one than the crystal and still carry more. A migration barrier leaves out the cost of forming the defect. Antisites weren't sought beside a guest, while one of the host's own defects stands for any small group that was found with that atom less or more. Too few measurements could be compared to pass or fail our migration barriers in conducting compounds. The mean error of r²SCAN was 1.56 eV for 3 loosely measured activation energies of guests in films of TiN (205% of their size, with all of ours too high). Such measurements disagree widely, and a film may have open gaps between its grains."], "members": [{"member": "(101)[010] symmetric tilt boundary", "r²SCAN": 0.36, "PBEsol": 0.36, "RPBE": 0.39}, {"member": "(112)[1-10] symmetric tilt boundary", "note": "For N as an interstitial, at the boundary: its lowest form also has Al and Cu of the clean cell over 0.7 Å from any site, as when the guest pushes an atom aside or takes its place. Its routes don't pass that form, so its barriers assume equilibrium between the forms, and leaving it may take more.", "r²SCAN": 0.09, "PBEsol": 0.04, "RPBE": 0.11}, {"member": "Σ5 (310)[001] symmetric tilt boundary", "r²SCAN": -0.6, "PBEsol": -0.56, "RPBE": -0.51}, {"member": "(211) twin boundary", "r²SCAN": -0.31, "PBEsol": -0.24, "RPBE": -0.29}], "agreement": {"margin": 0.05, "all methods": {"on_each_member's_sign": {"agree": 3, "disagree": 0, "too_close_to_tell": 1}, "on_each_pair's_order": {"agree": 6, "disagree": 0}}, "PBEsol against r²SCAN": {"on_each_member's_sign": {"agree": 3, "disagree": 0, "too_close_to_tell": 1}, "on_each_pair's_order": {"agree": 6, "disagree": 0}, "mean_difference": 0.015, "mean_absolute_difference_as_percent_of_the_mean_size": 11.8, "mean_absolute_difference_in_changes_between_members_as_percent_of_their_mean_size": 12.2}, "RPBE against r²SCAN": {"on_each_member's_sign": {"agree": 4, "disagree": 0}, "on_each_pair's_order": {"agree": 6, "disagree": 0}, "mean_difference": 0.04, "mean_absolute_difference_as_percent_of_the_mean_size": 11.8, "mean_absolute_difference_in_changes_between_members_as_percent_of_their_mean_size": 6.7}}}]}